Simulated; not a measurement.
{"series": "Adsorption of CO on GaN(10-10)", "what_changes": "how the surface is ended", "about": "These values are gathered from the members' own records, and the series may have further members that aren't given here. A pair of members is compared in the methods that have both. The methods disagree on it if two put it in opposite orders, each by more than any stated margin, and it's otherwise too close to tell if one is within that margin. Signs are counted likewise. A percentage is null where the mean size is within the margin. Agreement between methods doesn't show that they're right.", "quantities": [{"quantity": "adsorption energy, in eV", "methods_and_checks": ["Plane-wave PAW DFT, with one adsorbate in a periodic slab's cell. A learned potential proposed the poses, r²SCAN+rVV10 relaxed the best, and the other functionals took its lowest structure, which they relaxed again on metals and left as it was elsewhere, so another form may be lower in them. Each value is for the lowest structure found in which the adsorbate stays whole, counted from the clean slab and the free adsorbate, and is negative for binding. A member that reacted in every start, or in effect in its lowest structure, is missing. Reactions weren't searched for and no barrier was calculated, so a member with no remark on a lower product may be only metastable too. Members can also differ in their cell, as each one's coverage shows, and unlike surfaces in their slab's thickness and in how fully they're ended."], "members": [{"member": "bare GaN(10-10)", "note": "1.0 per nm²; C bonded to the surface's N at 1.38 Å; its class is unchecked against measurements", "r²SCAN+rVV10": -0.72, "rev-vdW-DF2": -0.72, "RPBE-D3": -0.58, "HSE06-D3": -0.71, "ωB97M-V": -0.25}, {"member": "GaN(10-10), with one F on each top Ga and one H on each top N", "note": "1.0 per nm²; no bond to the surface; its class is unchecked against measurements", "r²SCAN+rVV10": -0.29, "rev-vdW-DF2": -0.24, "RPBE-D3": -0.26, "HSE06-D3": -0.29, "ωB97M-V": -0.29}, {"member": "GaN(10-10), with one NH₂ on each top Ga and one H on each top N", "note": "1.0 per nm²; no bond to the surface; the search also met a lower product of a reaction, at -0.56 eV in r²SCAN+rVV10; its class is unchecked against measurements", "r²SCAN+rVV10": -0.2, "rev-vdW-DF2": -0.16, "RPBE-D3": -0.2, "HSE06-D3": -0.2, "ωB97M-V": -0.18}, {"member": "GaN(10-10), with one OH on each top Ga and one H on each top N", "note": "1.0 per nm²; no bond to the surface; the search also met a lower product of a reaction, at -0.35 eV in r²SCAN+rVV10; its class is unchecked against measurements", "r²SCAN+rVV10": -0.22, "rev-vdW-DF2": -0.18, "RPBE-D3": -0.21, "HSE06-D3": -0.23, "ωB97M-V": -0.22}], "agreement": {"margin": 0.05, "all methods": {"on_each_member's_sign": {"agree": 4, "disagree": 0}, "on_each_pair's_order": {"agree": 2, "disagree": 0, "too_close_to_tell": 4}}, "rev-vdW-DF2 against r²SCAN+rVV10": {"on_each_member's_sign": {"agree": 4, "disagree": 0}, "on_each_pair's_order": {"agree": 5, "disagree": 0, "too_close_to_tell": 1}, "mean_difference": 0.0325, "mean_absolute_difference_as_percent_of_the_mean_size": 9.1, "mean_absolute_difference_in_changes_between_members_as_percent_of_their_mean_size": 9.2}, "RPBE-D3 against r²SCAN+rVV10": {"on_each_member's_sign": {"agree": 4, "disagree": 0}, "on_each_pair's_order": {"agree": 4, "disagree": 0, "too_close_to_tell": 2}, "mean_difference": 0.045, "mean_absolute_difference_as_percent_of_the_mean_size": 12.6, "mean_absolute_difference_in_changes_between_members_as_percent_of_their_mean_size": 27.0}, "HSE06-D3 against r²SCAN+rVV10": {"on_each_member's_sign": {"agree": 4, "disagree": 0}, "on_each_pair's_order": {"agree": 5, "disagree": 0, "too_close_to_tell": 1}, "mean_difference": 0.0, "mean_absolute_difference_as_percent_of_the_mean_size": 1.4, "mean_absolute_difference_in_changes_between_members_as_percent_of_their_mean_size": 3.7}, "ωB97M-V against r²SCAN+rVV10": {"on_each_member's_sign": {"agree": 4, "disagree": 0}, "on_each_pair's_order": {"agree": 3, "disagree": 0, "too_close_to_tell": 3}, "mean_difference": 0.122, "mean_absolute_difference_as_percent_of_the_mean_size": 34.3, "mean_absolute_difference_in_changes_between_members_as_percent_of_their_mean_size": 87.7}}}]}